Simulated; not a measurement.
{"material": "Pmc2₁ ScAlN₂(010) [wurtzite (10-10)] on Pna2₁ MgGeN₂(100)", "family": "junctions of semiconductors and insulators", "design": {"substrate": "MgGeN2", "film": "ScAlN2", "fit": 1}, "method": "One abrupt interface between two stoichiometric slabs in vacuum, at 0 K, with the film strained to the substrate. Indices are on the axes of each space group's standard setting. Each crystal was relaxed beforehand in r²SCAN+rVV10 in VASP. The learned potential PET-MAD ranked its faces and endings, and with D3 chose the arrangement, and but for magnetic metals and some other magnets set the film's thinning and inner displacements and each slab's far face, which DFT holds as they are. r²SCAN+rVV10 in our DFT code (PAW, 480 eV, dipole correction) relaxed up to 6 Å on each side of the interface, and the same atoms of each slab alone, for up to three pairs of endings. The values are those of the pair with the highest work of separation less the cost of its two cuts, which is the potential's less what the bare slabs gain in DFT. Band edges are those of the unstrained bulk crystals in HSE06, plus any spin–orbit shift from r²SCAN in VASP, lined up by the atoms' potentials in each slab's middle, and followed to the interface along any field there.", "check_against_measurements": {"summary": "The valence offsets were compared with published measurements on 103 pairs, whatever face was measured, and the conduction offsets on 40, many of them derived from measured gaps. They were 0.91 and 0.93 eV off (root mean square). Half of the valence offsets were within 0.38 eV, but 19 missed by over 1 eV, and the worst by 3.9 eV. Sorted afterwards, those with a face that is said to be made neutral by a partly filled plane, or with a warning of a field, did no better than predicting no change, and those with a gap of over 6 eV were about 1.2 eV off. The work and the dipole are unchecked. About a fifth of the library was added after this comparison: most of its magnets, ordered alloys and semimetals, every crystal of over 24 atoms, and those with Pr, Nd or a noble gas.", "properties": {"valence offset": {"bar": "missed, with a mean error in a change of 0.92 eV, against a bar of 0.35 and 1.76 for predicting no change", "least_change_taken_as_resolved": "0.95 eV"}, "conduction offset": {"bar": "missed, with a mean error in a change of 0.70 eV, against a bar of 0.35 and 1.42 for predicting no change", "least_change_taken_as_resolved": "0.95 eV"}}}, "warnings": ["Under this face, ScAlN₂'s ordered cell has planes with unlike shares of Sc and Al, where a random alloy's are alike. So its bare levels and the values belong to this ordering and ending, and needn't be the alloy's.", "ScAlN₂ is a small ordered cell, which stands for a crystal whose mixed atoms are usually disordered. Its gap and band edges may differ from a random one's by a few tenths of an eV.", "Nothing tests how far the two crystals would react in time, or whether this interface could be grown. Other faces, endings or oxygen contents can give very different values."], "substrate": {"formula": "MgGeN2", "space_group": "Pna2_1", "lattice_lengths_A": [5.491, 6.593, 5.162], "face": "(100)", "cells_in_the_ending": 1, "outer_planes_before_relaxing": "MgGeN₂, MgGeN₂ at 1.0 Å, MgGeN₂ at 2.9 Å", "on_the_relaxed_bare_face": "each element's outermost atom lies at a depth of 0.0 Å for N, 0.1 Å for Mg and 0.5 Å for Ge", "hse06_gap_eV": 4.17, "r2scan_rvv10_gap_without_spin_orbit_coupling_eV": 3.33, "spin_orbit_coupling_included": true, "bare_ionisation_energy_eV": 6.41, "bare_electron_affinity_eV": 2.24}, "film": {"formula": "ScAlN2", "space_group": "Pmc2_1", "lattice_lengths_A": [3.322, 5.916, 4.934], "face": "(010)", "cells_in_the_ending": 1, "outer_planes_before_relaxing": "ScN, AlN at 1.0 Å, AlN at 2.8 Å", "on_the_relaxed_bare_face": "each element's outermost atom lies at a depth of 0.0 Å for Sc, 0.0 Å for N and 0.8 Å for Al", "note": "The lattice lengths are the unstrained crystal's, and the bare levels the strained film's.", "hse06_gap_eV": 4.21, "r2scan_rvv10_gap_without_spin_orbit_coupling_eV": 3.37, "spin_orbit_coupling_included": false, "bare_ionisation_energy_eV": 4.48, "bare_electron_affinity_eV": 0.27}, "fit": "2 cells of ScAlN₂(010) on 1 of MgGeN₂(100), with [001] along [001], in 34.0 Å² and 120 atoms; the film is strained by +4.6% and −0.8% in the plane and −1.9% along its normal", "values": {"valence_offset_eV": -0.04, "conduction_offset_eV": 0.0, "work_of_separation_J_per_m2": 3.86, "shortest_distance_across_A": 1.92, "interface_dipole_eV": -1.96, "alignment": "between types I and II, as the two conduction edges are nearly level"}, "standard_errors": {}, "definitions": {"valence_offset_eV": "The film's valence edge less the substrate's.", "conduction_offset_eV": "The film's conduction edge less the substrate's.", "work_of_separation_J_per_m2": "The energy to part the interface into two relaxed slabs, with the film still strained.", "shortest_distance_across_A": "The shortest distance between an atom of the substrate and one of the film.", "interface_dipole_eV": "How far joining raises the film's levels against the substrate's, from where a common vacuum level puts them."}, "search": ["the learned potential PET-MAD, with D3's dispersion, relaxed 32 placings, and has a work of separation of 4.01 J/m² for this one", "MgGeN₂ ends, before relaxing and in one cell of its face, in MgGeN₂, MgGeN₂ at 1.0 Å, MgGeN₂ at 2.9 Å", "ScAlN₂ ends, before relaxing and in one cell of its face, in ScN, AlN at 1.0 Å, AlN at 2.8 Å", "ScAlN₂'s indices are on its ordered cell's axes, and its (010) is the (10-10) face of its parent wurtzite"], "other_endings": [], "bonding": "shortest distance across 1.92 Å (N–Ge, the film's atom first); contacts within 1.17 times their covalent radii and 0.7 Å of both atoms' shortest: N–Ge 2.9 per nm² at 1.92 Å, Sc–N 5.9 per nm² at 2.05–2.14 Å, N–Mg 2.9 per nm² at 2.06 Å", "structure": {"cell_A": [[5.162, 0.0, 0.0], [0.0, 6.593, 0.0], [0.0, 0.0, 53.76]], "symbols": "N Mg Ge N N Ge Mg N N Mg Ge N N Ge Mg N N Mg Ge N N Ge Mg N N Mg Ge N N Ge Mg N N Mg Ge N N Ge Mg N N Mg Ge N N Ge Mg N N Mg Ge N N Ge Mg N Sc N Al N N Al N Sc Sc N Al N N Al N Sc Sc N Al N N Al N Sc Sc N Al N N Al N Sc Sc N Al N N Al N Sc Sc N Al N N Al N Sc Sc N Al N N Al N Sc Sc N Al N N Al N Sc", "substrate_atoms": 56, "positions_from_the_learned_potential_A": [[0.49, 5.69, 6.68], [2.48, 5.78, 6.78], [2.42, 2.52, 7.2], [0.69, 2.59, 6.98], [3.29, 4.04, 7.54], [0.02, 4.23, 7.57], [5.16, 0.78, 7.62], [3.08, 0.94, 7.77], [0.47, 4.23, 9.43], [2.58, 4.14, 9.56], [2.53, 0.81, 9.61], [0.69, 0.7, 9.64], [3.28, 5.89, 10.32], [5.14, 5.75, 10.38], [5.16, 2.48, 10.43], [3.06, 2.35, 10.52], [0.49, 5.65, 12.17], [2.58, 5.78, 12.25], [2.54, 2.47, 12.32], [0.68, 2.59, 12.39], [3.26, 4.0, 13.05], [5.12, 4.13, 13.13], [5.16, 0.81, 13.19], [3.07, 0.95, 13.27], [0.49, 4.24, 14.92], [2.58, 4.11, 15.0], [2.54, 0.83, 15.06], [0.68, 0.71, 15.14], [3.26, 5.89, 15.8], [5.12, 5.76, 15.87], [5.16, 2.48, 15.93], [3.07, 2.35, 16.02], [0.49, 5.65, 17.66], [2.58, 5.78, 17.75], [2.54, 2.47, 17.81], [0.68, 2.59, 17.88], [3.26, 4.0, 18.54], [5.12, 4.13, 18.62], [5.16, 0.81, 18.68], [3.07, 0.95, 18.76], [0.48, 4.24, 20.4], [2.57, 4.11, 20.48], [2.55, 0.83, 20.55], [0.69, 0.69, 20.64], [3.27, 5.88, 21.26], [5.12, 5.75, 21.38], [5.16, 2.48, 21.41], [3.06, 2.37, 21.47], [0.48, 5.62, 23.18], [2.58, 5.78, 23.2], [2.54, 2.42, 23.27], [0.69, 2.59, 23.35], [3.26, 3.98, 24.05], [5.14, 4.09, 24.14], [5.14, 0.82, 24.19], [3.06, 0.92, 24.15], [5.13, 4.14, 47.08], [3.11, 4.13, 47.07], [2.6, 5.78, 46.28], [0.66, 5.78, 46.13], [3.24, 5.78, 44.48], [5.12, 5.78, 44.36], [0.44, 4.14, 43.48], [2.6, 4.14, 43.45], [0.02, 4.13, 41.4], [3.01, 4.13, 41.37], [2.54, 5.78, 40.46], [0.65, 5.78, 40.33], [3.23, 5.78, 38.71], [5.12, 5.78, 38.59], [0.43, 4.13, 37.68], [2.59, 4.13, 37.65], [0.02, 4.13, 35.59], [3.01, 4.13, 35.56], [2.54, 5.78, 34.66], [0.65, 5.78, 34.53], [3.23, 5.78, 32.91], [5.12, 5.78, 32.78], [0.43, 4.13, 31.88], [2.59, 4.13, 31.85], [0.01, 4.14, 29.81], [3.02, 4.14, 29.79], [2.54, 5.77, 28.88], [0.66, 5.77, 28.74], [3.24, 5.75, 27.13], [5.12, 5.82, 27.01], [0.43, 4.16, 25.99], [2.62, 4.12, 26.09], [5.13, 0.84, 47.08], [3.11, 0.84, 47.07], [2.6, 2.49, 46.28], [0.66, 2.49, 46.13], [3.24, 2.49, 44.48], [5.12, 2.49, 44.36], [0.44, 0.84, 43.48], [2.6, 0.84, 43.45], [0.02, 0.83, 41.4], [3.01, 0.84, 41.37], [2.54, 2.48, 40.46], [0.65, 2.48, 40.33], [3.23, 2.48, 38.71], [5.12, 2.48, 38.59], [0.43, 0.84, 37.68], [2.59, 0.83, 37.65], [0.02, 0.83, 35.59], [3.01, 0.84, 35.56], [2.54, 2.48, 34.66], [0.65, 2.48, 34.53], [3.23, 2.48, 32.91], [5.12, 2.48, 32.78], [0.43, 0.84, 31.88], [2.59, 0.83, 31.85], [0.02, 0.84, 29.79], [3.02, 0.84, 29.77], [2.54, 2.5, 28.89], [0.66, 2.51, 28.74], [3.25, 2.52, 27.16], [5.12, 2.46, 27.0], [0.45, 0.84, 26.18], [2.56, 0.85, 26.14]], "relaxed_positions_A": [[0.49, 5.69, 6.68], [2.48, 5.78, 6.78], [2.42, 2.52, 7.2], [0.69, 2.59, 6.98], [3.29, 4.04, 7.54], [0.02, 4.23, 7.57], [5.16, 0.78, 7.62], [3.08, 0.94, 7.77], [0.47, 4.23, 9.43], [2.58, 4.14, 9.56], [2.53, 0.81, 9.61], [0.69, 0.7, 9.64], [3.28, 5.89, 10.32], [5.14, 5.75, 10.38], [5.16, 2.48, 10.43], [3.06, 2.35, 10.52], [0.49, 5.65, 12.17], [2.58, 5.78, 12.25], [2.54, 2.47, 12.32], [0.68, 2.59, 12.39], [3.26, 4.0, 13.05], [5.12, 4.13, 13.13], [5.16, 0.81, 13.19], [3.07, 0.95, 13.27], [0.49, 4.24, 14.92], [2.58, 4.11, 15.0], [2.54, 0.83, 15.06], [0.68, 0.71, 15.14], [3.26, 5.89, 15.8], [5.12, 5.76, 15.87], [5.16, 2.48, 15.93], [3.07, 2.35, 16.02], [0.49, 5.65, 17.66], [2.58, 5.78, 17.75], [2.54, 2.47, 17.81], [0.68, 2.59, 17.88], [3.26, 4.0, 18.54], [5.12, 4.13, 18.62], [5.16, 0.81, 18.68], [3.07, 0.95, 18.76], [0.49, 4.24, 20.41], [2.57, 4.12, 20.47], [2.54, 0.83, 20.55], [0.69, 0.69, 20.64], [3.27, 5.88, 21.27], [5.12, 5.75, 21.38], [5.15, 2.48, 21.42], [3.06, 2.38, 21.47], [0.48, 5.62, 23.19], [2.58, 5.78, 23.2], [2.54, 2.42, 23.27], [0.68, 2.59, 23.35], [3.26, 3.98, 24.06], [5.13, 4.09, 24.14], [5.14, 0.82, 24.2], [3.06, 0.92, 24.16], [5.13, 4.14, 47.1], [3.12, 4.14, 47.1], [2.6, 5.79, 46.3], [0.67, 5.79, 46.15], [3.24, 5.79, 44.5], [5.12, 5.79, 44.38], [0.44, 4.14, 43.51], [2.6, 4.14, 43.47], [0.02, 4.13, 41.42], [3.01, 4.14, 41.39], [2.54, 5.78, 40.49], [0.65, 5.78, 40.36], [3.23, 5.78, 38.74], [5.12, 5.78, 38.61], [0.43, 4.14, 37.71], [2.6, 4.13, 37.68], [0.02, 4.13, 35.62], [3.01, 4.14, 35.59], [2.54, 5.78, 34.68], [0.65, 5.78, 34.55], [3.23, 5.78, 32.94], [5.12, 5.78, 32.81], [0.43, 4.14, 31.9], [2.6, 4.13, 31.87], [0.01, 4.14, 29.83], [3.02, 4.14, 29.81], [2.53, 5.77, 28.89], [0.64, 5.77, 28.77], [3.23, 5.75, 27.15], [5.11, 5.81, 27.02], [0.42, 4.16, 26.01], [2.61, 4.12, 26.1], [5.13, 0.84, 47.1], [3.12, 0.84, 47.1], [2.6, 2.49, 46.3], [0.67, 2.49, 46.15], [3.24, 2.49, 44.5], [5.12, 2.49, 44.38], [0.44, 0.84, 43.51], [2.6, 0.84, 43.47], [0.02, 0.84, 41.42], [3.01, 0.84, 41.39], [2.54, 2.48, 40.49], [0.65, 2.49, 40.36], [3.23, 2.48, 38.74], [5.12, 2.48, 38.61], [0.43, 0.84, 37.71], [2.6, 0.84, 37.68], [0.02, 0.84, 35.62], [3.01, 0.84, 35.59], [2.54, 2.48, 34.68], [0.65, 2.49, 34.55], [3.23, 2.48, 32.94], [5.12, 2.48, 32.81], [0.43, 0.84, 31.9], [2.6, 0.84, 31.87], [0.02, 0.84, 29.81], [3.02, 0.84, 29.79], [2.53, 2.5, 28.91], [0.65, 2.51, 28.76], [3.23, 2.52, 27.17], [5.11, 2.46, 27.01], [0.45, 0.83, 26.2], [2.56, 0.85, 26.15]], "largest_force_eV_per_A": 0.043}, "run_times": ["structure search with the learned potential PET-MAD and D3 (120 atoms): 326 s on 16 vCPUs (AMD EPYC).", "r²SCAN+rVV10 potentials and edges of a bulk crystal in our DFT code, 2 runs (8 to 16 atoms): 4 to 9 s each on 16 vCPUs (AMD EPYC).", "HSE06 band edges of a bulk crystal in our DFT code, 2 runs (8 to 16 atoms): 5 to 14 s each on 16 vCPUs (AMD EPYC).", "r²SCAN+rVV10 relaxation of a slab in our DFT code, 3 runs (56 to 120 atoms): 37 to 244 s each on 16 vCPUs (AMD EPYC).", "r²SCAN+rVV10 single point of a slab in our DFT code, 3 runs (56 to 120 atoms): 18 to 74 s each on 16 vCPUs (AMD EPYC)."]}